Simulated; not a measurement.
{"formula": "TlInBr4", "space_group": "P2/c", "property": "orbital make-up of the electronic states", "method": {"name": "r²SCAN+rVV10, with Löwdin's projections of the states", "program": "our DFT code", "known_error": "In our tests on 61 crystals, our DFT code and VASP agreed within 0.05 eV on a centre and 1 point on a share nine times in ten, but another choice of orbitals often changes a share by 10 to 60% of itself, and typically moves a centre by 0.1 eV, or by 0.3 for an early metal's d and 0.7 for a metal's p."}, "notes": ["Our DFT code projects the states on free atoms' orbitals, made orthogonal by Löwdin's method, and our own script averages over energy, so counts and shares are approximate.", "A shell's centre is the mean energy of the middle 80% of its filled states, over all its element's atoms, and its marks are the means around their 10% and 90% points. Its count includes its share of the bonds, so a formally empty shell has one too.", "Energies are from the valence-band top, and states are counted down to −17 eV. A shell may have gaps between its marks, so its centre is a mean and needn't be a level. Weight in a distant band can pull a mark far out, and the centre too.", "The shares of the highest filled and the lowest empty state are means over any states that are degenerate with them. Those within 0.3 eV can differ, since a flatter band nearby can outweigh that state.", "The rest of the states lies in shells that aren't named, such as most elements' outer s, or in no orbital, as between the atoms.", "These states are calculated without spin–orbit coupling, which would split Br 4p, In 5p and Tl 6p.", "The remaining notes are on the crystal's structure and ground state.", "Without spin–orbit coupling, the gap in r²SCAN+rVV10 of a halide of Tl or Pb is typically about 10% too narrow."], "structure": {"cell": {"a": 8.093, "b": 7.734, "c": 13.974, "beta": 105.86}, "sites": [["Tl", "2e", 0, 0.1071, 0.25], ["Tl", "2f", 0.5, 0.6198, 0.25], ["In", "4g", 0.2913, 0.215, 0.0475], ["Br", "4g", 0.1279, 0.4287, 0.1242], ["Br", "4g", 0.2095, 0.2369, 0.8602], ["Br", "4g", 0.2232, 0.0836, 0.5986], ["Br", "4g", 0.3948, 0.2898, 0.3869]], "relaxed_in": "r²SCAN+rVV10", "starting_structure": "a guess, made by putting other elements into another crystal's structure, and relaxing or resizing it with learned potentials"}, "values": {"filled_shells": {"Tl 6s": {"electrons_per_atom": 2.0, "centre_eV": -2.98, "lower_mark_eV": -4.3, "upper_mark_eV": -0.1}, "Tl 6p": {"electrons_per_atom": 0.8, "centre_eV": null, "lower_mark_eV": null, "upper_mark_eV": -1.0}, "In 5s": {"electrons_per_atom": 0.9, "centre_eV": -5.84, "lower_mark_eV": -14.1, "upper_mark_eV": -4.4}, "In 5p": {"electrons_per_atom": 1.4, "centre_eV": null, "lower_mark_eV": null, "upper_mark_eV": -1.8}, "Br 4p": {"electrons_per_atom": 5.3, "centre_eV": -1.42, "lower_mark_eV": -3.4, "upper_mark_eV": -0.4}}, "shares_within_0.3_eV_of_the_valence_band_top_percent": {"Br 4p": 77, "Tl 6s": 22, "In 5p": 1, "the rest": 1}, "shares_within_0.3_eV_of_the_conduction_band_bottom_percent": {"In 5s": 44, "Br 4p": 34, "Tl 6p": 12, "In 5p": 1, "Tl 6s": 1, "the rest": 8}, "shares_of_the_highest_filled_state_percent": {"Br 4p": 70, "Tl 6s": 28, "In 5p": 1, "the rest": 1}, "shares_of_the_lowest_empty_state_percent": {"In 5s": 44, "Br 4p": 33, "Tl 6p": 12, "In 5p": 1, "Tl 6s": 1, "the rest": 8}}, "ground_state": {"method": "r²SCAN+rVV10", "program": "our DFT code", "energy_above_hull_meV_per_atom": 25, "magnetic_order": "none"}, "notes_on_the_results": {"notes": ["Part of Tl 6p lies far down, among the s bands, which pull its lower mark down to −14.0 eV, and can pull its centre too, which comes out at −3.73 eV, so neither is given as a value.", "Part of In 5p lies far down, among the s bands, which pull its lower mark down to −14.2 eV, and can pull its centre too, which comes out at −5.55 eV, so neither is given as a value."]}, "run_times": {"this_property": ["Our DFT code, r²SCAN+rVV10 single point with density of states (24 atoms, 48 k-points, 245-point k-mesh for the density of states): 2.7 min on 16 vCPUs (Intel Xeon)."]}}